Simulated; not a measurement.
{"formula": "EuAl2Si2O8", "space_group": "P-3c1", "property": "effective masses", "method": {"name": "r²SCAN without spin–orbit coupling or phonons, as the bare bands' conductivity masses, averaged over each edge's carriers at 300 K", "program": "The DFT code and BoltzTraP2 26.3.1", "known_error": "We have no test on magnets or on bands as narrow as its holes', whose masses depend strongly on the functional, and whose real carriers often hop as small polarons."}, "notes": ["A carrier's mass is the harmonic mean over directions.", "The distance to the next band is the least at one k-point, among the states within 0.1 eV of the edge.", "A density-of-states mass is that of one band with both spins which would hold as many carriers.", "Spin–orbit coupling on its heavy atoms can change the masses markedly.", "The moments are held in their order, which a real crystal may have lost at 300 K. Another order, even of nearly the same energy, can halve or double a heavy mass.", "Values are capped at 50 mₑ. A heavier mass is only rough, and the interpolation's noise can make it far too light.", "r²SCAN puts europium's filled 4f states too high, so the holes here may be theirs where a real crystal's aren't.", "The remaining notes are on the crystal's structure and ground state.", "r²SCAN can make the volume of a compound of divalent Eu 5% too small.", "r²SCAN puts europium's filled 4f states too high, so the real gap may be much wider than r²SCAN's.", "r²SCAN can choose the wrong magnetic order, or give one to a crystal that really has none."], "caution": "Some of these results are doubtful; see the notes after them.", "values": {"electron_mass_mₑ": 0.47, "electron_masses_by_direction_mₑ": {"in the ab plane": 0.46, "along c": 0.5}, "electron_density_of_states_mass_mₑ": 0.29, "effective_density_of_conduction_states_at_300_K_per_cm3": 4e+18, "conduction_bottom_at": "Γ", "distance_to_the_next_conduction_band_of_its_spin_eV": 0.55, "distance_to_the_conduction_bottom_of_the_other_spin_eV": 0.15, "hole_mass_mₑ": "over 50", "hole_masses_by_direction_mₑ": {"in the ab plane": "over 50", "along c": "over 50"}, "hole_density_of_states_mass_mₑ": "over 50", "valence_top_at": "M", "distance_to_the_next_valence_band_of_its_spin_eV": 0.0, "distance_to_the_valence_top_of_the_other_spin_eV": "over 3"}, "structure": {"cell": {"a": 5.198, "c": 15.201}, "sites": [["Eu", "2b", 0, 0, 0], ["Al", "4d", "1/3", "2/3", 0.1444], ["Si", "4d", "1/3", "2/3", 0.3607], ["O", "4d", "1/3", "2/3", 0.2564], ["O", "12g", 0.0124, 0.4105, 0.3995]], "relaxed_in": "r²SCAN", "starting_structure": "a guess, made by putting other elements into another crystal's structure, and relaxing or resizing it with learned potentials"}, "ground_state": {"method": "r²SCAN", "program": "dft", "energy_above_hull_meV_per_atom": 0, "magnetic_order": "ferromagnetic", "kind_of_order_is_decided_in_this_method": false}, "notes_on_the_results": {"notes": ["Holes, whose edge lies at M: 310 mₑ in the ab plane and 9700 along c, with a harmonic mean of 460. Their density-of-states mass, that of one band with both spins which would hold as many carriers as all their valleys do, is 56 mₑ. Two bands of one spin meet at the edge, to within 5 meV. The other spin's edge lies about 4.65 eV lower.", "The gap of these bands, 0.67 eV, is well under HSE06's, 2.97, so their edges may be other states than the real ones, or have other shapes.", "A check of the slopes at some points suggests that the interpolation makes the holes about 12% too heavy.", "The remaining notes are on the crystal's structure and ground state.", "The magnetic order is undecided, since the lowest states are too close to rank with confidence.", "The gap depends on the order: in r²SCAN and on the same k-points, another state, with opposed spins and no net moment, has a gap that is 0.07 eV wider."]}, "run_times": {"this_property": ["r²SCAN single point with band energies, 6 runs (26 atoms, 196 k-points, spin-polarised): from 25 s (bands at 25 k-points) to 91 s (bands at 320 k-points) on 16 vCPUs (Intel Xeon), summing to 4.7 min.", "BoltzTraP2, band interpolation and Boltzmann transport (26 atoms, 18 bands, 143 irreducible k-points): 21 s on 4 vCPUs (AMD EPYC).", "Together these used 76 vCPU-minutes."]}}